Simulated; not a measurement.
{"formula": "Na2Ag3Zn", "space_group": "R-3m", "property": "Bader charges", "method": {"name": "r²SCAN, with Bader's analysis of the density", "program": "our DFT code", "known_error": "In our tests on over 100 crystals, our DFT code's and VASP's mean charges of an element differed by 0.01 e in the median, and by about 0.3 e at most, in perchlorates, where our DFT code's match a calculation with all the electrons."}, "notes": ["A Bader charge is not an oxidation state: in a salt it's usually smaller, and in an alloy it also counts how the atoms share the space.", "Our own script averages the atoms' charges, and gives any maximum of the density on a bond between two like atoms of a non-metal or metalloid to those atoms.", "Electrons between the atoms, as in an electride, count as an atom's unless the density has a maximum there."], "caution": "The crystal's structure or ground state is in some doubt; see the notes after the results.", "values": {"mean_charges_e": {"Na": 0.79, "Ag": -0.51, "Zn": -0.05}, "mean_basin_volumes_Å3": {"Na": 9.8, "Ag": 26.4, "Zn": 20.4}}, "structure": {"cell": {"a": 5.65, "c": 12.949}, "sites": [["Na", "6c", 0, 0, 0.3758], ["Ag", "9d", 0.5, 0, 0.5], ["Zn", "3a", 0, 0, 0]], "relaxed_in": "r²SCAN", "starting_structure": "a guess, made by putting other elements into another crystal's structure, and relaxing or resizing it with learned potentials"}, "ground_state": {"method": "r²SCAN", "program": "our DFT code", "energy_above_hull_meV_per_atom": 0, "magnetic_order": "none"}, "notes_on_the_results": {"notes": ["The remaining notes are on the crystal's structure and ground state.", "Learned potentials relaxed some other structures of this formula and put them higher, and DFT didn't calculate them, so one may still be lower."]}, "run_times": {"this_property": ["Our DFT code, r²SCAN single point with Bader charges (6 atoms, 9×9×9 k-mesh): 17 s on 4 vCPUs (Intel Xeon)."]}}